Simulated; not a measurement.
{"capacitor": "A film of polar (Pca2₁) HfO₂ (001), 8 cation planes thick, at the polar bulk's lattice, between Ti-ended TiN(111) electrodes, polarised upwards, with one O moved from the film's outermost layer into the electrode at the bottom face", "model": "It's a periodic stack at 0 K, which starts as one domain with abrupt, coherent interfaces, though the search may move their outermost anions. One slab of the electrode joins the film's top to the next image's bottom, which shorts the capacitor. The cell's area is 78.5 Å², each plane has 6 of the film's cations, and the electrodes are strained onto it. Unless a change is named, the film starts stoichiometric, with each face ending in half of a plane of O, one for each outermost cation. Polarisation is counted from the cubic fluorite's, with every O kept between its two planes of cations.", "method": "Plane-wave PAW DFT in VASP 6.6.1 at 520 eV, with 2 irreducible k-points, Gaussian smearing of 0.15 eV and no spin. For each face the learned potential PET-MAD proposed structures, from a basin-hopping search of the registry and the outermost atoms' places, at one orientation of the electrode. Where it found several low ones, they were ranked by three DFT steps each, in a film of 6 cation planes whose middle was held as in the bulk. The whole stack's atoms and its third cell vector were then relaxed in r²SCAN+rVV10, with PET-MAD proposing the steps. Every other method is a single point on that structure. In that relaxed stack PET-MAD tried 18 anions to take, 24 places for the atom and 99 starts in which it takes the site of one of the electrode's own non-metal atoms, which goes to the face. After three DFT steps its best starts had 0.31 eV, 0.56 eV and 0.00 eV over the one that was relaxed in r²SCAN+rVV10, as a neutral cell. The defect repeats every 79 Å² (1.3×10¹⁴ cm⁻²), with its nearest image 5.2 Å away. A defect can trade electrons with the electrodes, and a charged one is then a sheet of charge, which can cost more than a dilute one would. No atom enters or leaves the cell. Where atoms took each other's sites, the defect is given where it ended. The emptied site is carried with the cation planes beside it. The bands' shifts are those of the electrostatic potential at the cations. A barrier is the distance from the Fermi level to the film's band edge, extrapolated to its outermost cations along the straight line of the electrostatic potential at its middle's atoms, whose slope is the field. In a polar (001) fluorite that line is fitted with a tail from each face, which falls to 31% a plane, so its field is the one that the middle would have without the faces' distortions. r²SCAN+rVV10's edges are those of a crystal that repeats the film's middle, on a Γ-centred mesh and without spin–orbit coupling. A layer's offset is null where it lacks a fifth or more of the bulk's anions. The outermost layer has the O on both sides of the outermost cations.", "known_errors": "Against measurements of which electrode takes more oxygen from Hf₀.₅Zr₀.₅O₂, three of four pairs are in the right order, which just misses our mark. TiN rightly comes before RuO₂, Mo and Pt, but W wrongly comes after Pt, by 0.3 eV (9%). Faces of nearly the same energy can have very different barriers, and the search can miss a lower one. Between HfO₂, Hf₀.₅Zr₀.₅O₂ and ZrO₂ on one electrode, beyond the usual shift between those films, 30% of the barriers differed by over 0.25 eV (14% of their mean), and the worst by 2.5 eV, which can reverse the change on switching. So such a difference may come from the face that was found, and not from the film or electrode.", "numerical_checks": "The relaxation took 4 DFT points, and left a largest force of 0.016 eV/Å. A single point with spin ended with moments of up to 0.28 µB, on Ti, and an energy 0.048 eV a cell lower.", "doubts": ["Some of these results are doubtful; see the notes after them."], "the_film's_bulk": {"lattice": "stress-free", "atoms_in_its_cell": 12, "that_cell's_r²SCAN+rVV10_edges_A": [5.221, 5.012, 5.035], "angles_deg": [90.0, 90.0, 90.0], "gaps_eV": {"r²SCAN+rVV10": 4.95, "PBEsol": 4.36, "LDA": 4.28, "RPBE": 4.54, "TASK": 5.82, "HSE06": 6.12}, "the_polar_phase's_r²SCAN+rVV10_polarisation_across_the_film_uC_per_cm2": 54.8, "its_PBEsol_optical_permittivity": 5.0}, "the_electrodes": {"crystal": "rock-salt TiN", "face": "Ti-ended TiN(111)", "r²SCAN+rVV10_bulk_a_b_c_A": [4.222, 4.222, 4.222], "principal_strains_to_fit_the_film_percent": [1.0, 0.7], "atomic_planes": 7, "atoms_in_its_first_plane": {"Ti": 10}}, "an_exchange_of_atoms": "The moved O has taken the site of one of the electrode's N, which ended 0.1 Å from the emptied site, at a height of -1.4 Å. So the energy is that of this exchange, which can be several eV under that of a vacancy and an interstitial.", "energy_to_make_it_eV": {"r²SCAN+rVV10": 0.34, "PBEsol": 0.35, "LDA": 0.31, "RPBE": 0.4, "the_methods_agree_in_sign": "yes", "PBEsol_on_a_finer_k-mesh": 0.38, "r²SCAN+rVV10_with_spin": 0.36}, "without_the_defect": {"outcome": "It stays polar, with 101% of the bulk's polarisation across its middle.", "r²SCAN+rVV10_barriers_at_the_bottom_and_top_eV": {"for_electrons": [1.14, 1.26], "for_holes": [3.83, 3.71]}, "r²SCAN+rVV10_upward_field_MV_per_cm": 0.7}, "r²SCAN+rVV10_surroundings": {"the_emptied_site": {"height_above_the_bottom_cation_plane_A": -1.38, "its_nearest_atoms_before_A": "Ti 2.14; Ti 2.18; Hf 2.24; Hf 2.27; Ti 2.30; O 2.63; O 2.82; N 2.96", "and_after_A": "N 0.08; Ti 2.01; Ti 2.14; Hf 2.18; Hf 2.23; Ti 2.27; O 2.66; O 2.84"}, "the_moved_or_added_atom": {"height_above_the_bottom_cation_plane_A": -3.92, "its_nearest_atoms_A": "Ti 2.10; Ti 2.11; Ti 2.18; Ti 2.21; Ti 2.21; Ti 2.23; O 2.75; O 2.86", "Bader_charge_e": -1.46, "depth_past_the_electrode's_first_plane_of_metal_A": 1.16}, "electrons_that_the_electrode's_own_atoms_gain_at_the_bottom_and_top_by_Bader": [0.08, 0.08], "cation_planes_from_the_bottom": {"height_A": [0.0, 2.48, 5.01, 7.52, 10.04, 12.55, 15.07, 17.53], "cations'_offset_above_their_layer's_anions_A": [null, 0.27, 0.28, 0.29, 0.29, 0.29, 0.29, null], "that_offset_in_the_bulk_A": [0.29, 0.29, 0.29, 0.29, 0.29, 0.29, 0.29, 0.29], "states_at_the_Fermi_level_per_eV_and_cation": [0.18, 0.0082, 0.00091, 8.2e-05, 0.00012, 0.0015, 0.018, 0.3], "cations'_mean_Bader_charge_e": [2.2, 2.65, 2.66, 2.66, 2.66, 2.65, 2.64, 1.89], "that_offset_without_the_defect_A": [null, 0.28, 0.29, 0.29, 0.29, 0.29, 0.29, null], "the_defect's_shift_of_the_bands_against_the_Fermi_level_eV": [0.11, 0.09, 0.09, 0.08, 0.06, 0.04, 0.01, -0.01]}}, "r²SCAN+rVV10_structure": {"formula": "O96Hf48Ti40N30", "cell_A": [[5.221, 0.0, 0.0], [0.0, 15.035, 0.0], [0.638, -1.356, 30.021]], "only_these_atoms_are_printed": "those within 4.5 Å of the defect", "the_emptied_site_x_y_z_A": [4.1, 8.63, -1.38], "atoms_x_y_z_A": "Ti 2.53 5.68 -7.58; N 0.81 5.67 -6.34; N 0.79 2.64 -6.34; N 3.42 7.18 -6.33; N 0.81 8.69 -6.33; N 3.39 4.16 -6.33; Ti 4.36 5.65 -5.17; Ti 1.63 7.25 -5.14; Ti 1.59 4.09 -5.13; Ti 4.28 2.67 -5.10; Ti 4.31 8.67 -5.07; N 5.18 7.17 -3.95; N 5.14 4.16 -3.95; O 2.58 5.67 -3.92; N 2.49 2.65 -3.89; N 2.54 8.68 -3.88; N 5.15 10.19 -3.85; N 2.52 11.69 -3.85; Ti 0.76 5.68 -2.86; Ti 3.47 4.10 -2.83; Ti 3.54 7.28 -2.76; Ti 0.65 2.67 -2.75; Ti 0.81 11.70 -2.72; Ti 0.72 8.64 -2.70; Ti 3.41 10.17 -2.70; O 1.76 7.06 -1.69; O 4.34 5.62 -1.68; O 4.11 2.73 -1.47; O 1.50 4.14 -1.42; N 4.18 8.63 -1.41; Hf 5.14 10.07 -0.03; Hf 2.65 7.80 0.01; Hf 0.02 5.13 0.09; O 0.87 11.75 0.67; O 3.51 11.08 0.75; O 3.51 6.14 0.78; O 0.91 6.72 0.82; O 1.52 9.14 1.14; O 4.13 8.73 1.29; Hf 2.90 10.09 2.51; Hf 0.30 7.76 2.53"}, "notes_on_the_results": {"doubts": ["An atom of N ended 0.1 Å from the emptied site, so the vacancy has changed its form.", "Atoms near the defect ended up to 4.2 Å from their sites, so the energy includes their moving, and it may be spread over several sites."]}, "run_times": ["r²SCAN+rVV10 relaxation of the film's bulk crystal in VASP (12 atoms): 678 s on 32 vCPUs (AMD EPYC).", "r²SCAN+rVV10, PBEsol, LDA, RPBE, TASK band edges of the film's bulk crystal in VASP (12 atoms): 100 s on 32 vCPUs (AMD EPYC).", "HSE06 band edges of the film's bulk crystal in VASP (12 atoms): 1,671 s on 32 vCPUs (AMD EPYC).", "r²SCAN+rVV10 Berry phases and PBEsol optical permittivity of the film's bulk crystal in VASP (12 atoms): 1,045 s on 32 vCPUs (AMD EPYC).", "r²SCAN+rVV10 relaxation of an electrode's bulk crystal in VASP (8 atoms): 752 s on 16 vCPUs (AMD EPYC).", "search for an interface's structure with the learned potential PET-MAD, 2 runs (142 atoms): 451 to 807 s each on 32 vCPUs (AMD EPYC, Intel Xeon).", "first relaxation of a capacitor with the learned potential PET-MAD, 8 runs (178 to 214 atoms): 17 to 28 s each on 8 vCPUs (AMD EPYC).", "r²SCAN+rVV10 relaxation of a capacitor in VASP, with steps from PET-MAD, 12 runs (178 to 214 atoms): 2,510 to 16,710 s each on 32 vCPUs (AMD EPYC, Intel Xeon).", "search for a defect's site with the learned potential PET-MAD, 2 runs (214 atoms): 326 to 373 s each on 32 vCPUs (Intel Xeon).", "r²SCAN+rVV10 single point of a capacitor in VASP, with Bader charges by critic2, 2 runs (214 atoms): 5,623 to 5,642 s each on 32 vCPUs (AMD EPYC, Intel Xeon).", "PBEsol, LDA, RPBE single points of a capacitor in VASP, 2 runs (214 atoms): 6,673 to 8,331 s each on 32 vCPUs (AMD EPYC, Intel Xeon).", "PBEsol single point of a capacitor in VASP, 2 runs (214 atoms): 2,608 to 3,835 s each on 32 vCPUs (Intel Xeon).", "r²SCAN+rVV10 single point of a capacitor with spin in VASP, 2 runs (214 atoms): 7,418 to 8,964 s each on 32 vCPUs (AMD EPYC, Intel Xeon).", "TASK single point of a capacitor in VASP (214 atoms): 2,669 s on 32 vCPUs (AMD EPYC).", "r²SCAN+rVV10 band edges and Berry phase of a crystal that repeats the film's middle in VASP (12 atoms): 79 s on 32 vCPUs (AMD EPYC)."]}